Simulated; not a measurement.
{"formula": "VW3Mo8", "space_group": "Immm", "property": "orbital make-up of the electronic states", "method": {"name": "r²SCAN, with Löwdin's projections of the states", "program": "our DFT code", "known_error": "In our tests on 61 crystals, our DFT code and VASP agreed within 0.05 eV on a centre and 1 point on a share nine times in ten, but another choice of orbitals often changes a share by 10 to 60% of itself, and typically moves a centre by 0.1 eV, or by 0.3 for an early metal's d and 0.7 for a metal's p."}, "notes": ["Our DFT code projects the states on free atoms' orbitals, made orthogonal by Löwdin's method, and our own script averages over energy, so counts and shares are approximate.", "A shell's centre is the mean energy of the middle 80% of its filled states, over all its element's atoms, and its marks are the means around their 10% and 90% points. Its count includes its share of the bonds, so a formally empty shell has one too.", "Energies are from the Fermi level, and states are counted down to −17 eV. A shell may have gaps between its marks, so its centre is a mean and needn't be a level. Weight in a distant band can pull a mark far out, and the centre too.", "Densities of states are of both spins, and are converged to about 5%, except beside narrow peaks and in dips. Those at the Fermi level are averaged over about 0.1 eV, so beside a steep edge they take in its tail.", "The rest of the states lies in shells that aren't named, such as most elements' outer s, or in no orbital, as between the atoms. Most metals' empty p shells aren't projected on, so their neighbours' counts and shares take in part of that weight.", "These states are calculated without spin–orbit coupling, which would split W 5d."], "structure": {"cell": {"a": 4.437, "b": 8.89, "c": 9.436}, "sites": [["V", "2a", 0, 0, 0], ["W", "2d", 0.5, 0, 0.5], ["W", "4h", 0, 0.2516, 0.5], ["Mo", "4i", 0, 0, 0.3319], ["Mo", "4j", 0.5, 0, 0.1655], ["Mo", "8l", 0, 0.2489, 0.1664]], "relaxed_in": "r²SCAN", "starting_structure": "a guess, made by putting other elements into another crystal's structure, and relaxing or resizing it with learned potentials"}, "values": {"filled_shells": {"V 3d": {"electrons_per_atom": 3.8, "centre_eV": -1.99, "lower_mark_eV": -4.0, "upper_mark_eV": -0.6}, "W 5d": {"electrons_per_atom": 4.8, "centre_eV": -3.06, "lower_mark_eV": -4.9, "upper_mark_eV": -1.2}, "Mo 4d": {"electrons_per_atom": 5.2, "centre_eV": -2.91, "lower_mark_eV": -4.8, "upper_mark_eV": -1.1}}, "states_at_the_fermi_level_per_eV_per_atom": 0.49, "mean_states_per_eV_per_atom_in_ranges_from_the_fermi_level": {"−1.5 to 0 eV": 0.68, "−0.3 to 0 eV": 0.46, "0 to 0.3 eV": 0.54, "0 to 1.5 eV": 0.83}, "shares_at_the_fermi_level_percent": {"Mo 4d": 56, "W 5d": 18, "V 3d": 11, "the rest": 14}, "states_at_the_fermi_level_per_eV_per_atom_of_its_element": {"V 3d": 0.66, "W 5d": 0.36, "Mo 4d": 0.41}}, "ground_state": {"method": "r²SCAN", "program": "our DFT code", "energy_above_hull_meV_per_atom": 2, "magnetic_order": "none"}, "notes_on_the_results": {"notes": ["Within 1.5 eV of the Fermi level the density of states, per eV and atom and averaged over about 0.1 eV, is highest (1.42) at the lower end of that range. Within 1.5 eV of the Fermi level it is lowest (0.42) at −0.70 eV."]}, "run_times": {"this_property": ["Our DFT code, r²SCAN single point with density of states (12 atoms, 9×9×9 k-mesh, 16×16×16 k-mesh for the density of states): 64 s on 16 vCPUs (AMD EPYC)."]}}